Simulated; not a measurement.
{"film": "amorphous In–Hf–Zn oxide (In:Hf:Zn = 3:1:2)", "defect": "one H in an oxygen vacancy", "series": "Single H atoms in oxygen vacancies in amorphous In–Hf–Zn oxide (In:Hf:Zn = 3:1:2), from site to site", "method": "Plane-wave PAW DFT in our DFT code, at the one k-point (¼, ¼, ¼) and at the film's own fixed lattice. r²SCAN found the structures, with the middle of a smooth cutoff at 330 eV in the searches and then at 540 eV. HSE06, DD-PBE0 and HISS are single points at those structures, at 510 eV. DD-PBE0 has 1/ε∞ = 0.251 of exact exchange, by the film's calculated ε∞, and HISS is a double range-separated hybrid. An even number of electrons was relaxed without spin, and then tested for a lower magnetic state in r²SCAN, but in the hybrids only at saddles with a narrow gap. \"HSE06, relaxed\" is no single point, but has each structure converged again in HSE06. At each charge DFT relaxed starting structures about the site, and for a full shell that stayed there a learned potential proposed more. The lowest form at the site was taken, which needn't be the lowest in the cell. Where hops were searched, it then settled, step by step, into any lower minimum that it reaches with its electrons kept, either over less than 0.2 eV or, if that minimum is no hop away, by a way no higher than its lowest hop. Values are for the settled form unless they say otherwise. Only forms with the H on metal were searched, and a hydroxyl beside trapped electrons may lie lower, as one did by 1.1 eV in r²SCAN in a cell of amorphous SnO₂. Further electrons count as the defect's if a metal within 4.2 Å of the H has a good share of them, so their trap may be a new bond beside it. Some starts at −1 moved metals, an O or the H by 1 to 3 Å to make room for one, and how fast such a form arises is unknown. The learned potential followed up only the first round of those starts, and only where that gave a new or lower form. A hop moves an O or H by over 1.5 Å to another site, or changes what an H is bonded to. It keeps any trapped electrons at every minimum and saddle on its way, and in r²SCAN has a barrier back of at least 0.15 eV. Its barrier is r²SCAN's highest saddle over the start, with no zero-point energy or correction for images. Where it has several, those within 0.1 eV of that one were tested too, and some lower ones, as where its prefactor is large. Its rate adds the waiting time over any of them that lengthens the wait by a quarter or more in some method. An untested one may still be the slowest. A rate is along that one way, and counts no time in any minimum but the start. A hop's end may fall further. A single hop may be undone, so these aren't the activation energies of diffusion. Climbing-image nudged elastic bands (NEBs) ran towards the likeliest neighbouring minima. A saddle was sought at each hump, and any that converged was relaxed down both sides, until saddles, or NEBs with no hump, joined the two ends, or a few rounds had run. The lowest hops found are given, with each sort of end in turn. Rates are from harmonic transition-state theory with quantum modes and no thermal expansion, times Skodje and Truhlar's tunnelling factor for a parabolic barrier. A prefactor is one saddle's rate divided by exp(−barrier/kT), so it includes the zero-point energy, which the barrier leaves out. Every method's rate has r²SCAN's prefactor, in which any other mode within 15 cm⁻¹ of zero counts as 15. The modes are the whole cell's, at the lower cutoff. Structures and charges are r²SCAN's. A metal counts as bonded to O and to H within 2.65 and 2.45 Å for In, 2.75 and 2.45 Å for Hf and 2.5 and 2.25 Å for Zn. A bond to O is broken or made if it passes that by 0.15 Å on both sides. Coordinates are in Å from the O, the vacant site, the H or the middle of two H.", "film's_making": "The film is modelled by 6 cubic and periodic cells of 145 atoms, with no surface and no hydrogen of their own. They're fully oxidised (In at +3, Hf at +4, Zn at +2), so no cation dopes them, and they have no carriers. A learned potential cooled each from a melt, at 30 K/ps from 1,900 to 700 K, at no pressure. Its cations began mixed at random, and cells so small can't show whether they would separate. 1 more of this film's cells was dropped for beginning to crystallise. r²SCAN relaxed the cells to zero pressure, though a cube keeps a shear stress, mostly of 1 to 2 GPa, and aged them: it put a vacancy (neutral, and +2) or a proton at each O, or a hydride beside each metal atom, relaxed, undid that and relaxed again, and kept forms that were over 0.04 eV lower with no O–O or metal–metal bond. A wider search can still find lower ones. A sputtered or ALD film isn't made so, and its structure may differ.", "known_errors": "A random sample of defects was repeated, across some tens of amorphous oxides of In or Sn with various other cations. At the same structures, 55 r²SCAN barriers differed in VASP by 0.04 eV (root mean square; 5% of their mean). Against the RPA at the same structures, 227 barriers differed by 14% of their mean in r²SCAN, 8% in HSE06, 7% in DD-PBE0 and 18% in HISS (root mean squares). On average r²SCAN's were 7% lower, and HISS's 7% higher. The following tests are of the same methods in amorphous In–Ga–Zn oxides, and not in this film. At 34 sites r²SCAN's search was repeated with twice the effort and another seed. Of their 50 lowest barriers, 37 stayed within 0.05 eV. The rest moved by a median of 24%, and three several-fold, mostly as the defect began in another form. At the full cutoff and with opposite finite differences, 12 hops' r²SCAN prefactors moved by 0.08 of a decade (root mean square; 20%), but the harmonic approximation itself wasn't tested. Converged again in cells eight times as large, in r²SCAN at the lower cutoff, 61 barriers moved by 0.10 eV (root mean square; 12% of their mean), and most where the defect rearranges the film widely. Nine more had saddles whose filled level lay over r²SCAN's conduction edge or within 0.3 eV of it, and at least four of those ionised. Even with their electrons kept at the defect, the nine fell by 25% on average (17% in HSE06 at those structures), and two by over 75%.", "lab_check": "Nothing that this method gives for defects in this film has been checked against measurements. Against six measured amorphous oxides with Sn or Mg, HSE06's gaps were on average 31% too narrow, and HISS's and DD-PBE0's 12 and 15% off (root mean squares). What follows is of the same method in oxides of In, Ga and Zn alone. We found no measured barrier or rate that is known to be this defect's, so these values are unchecked. Models of films' anneals and transistors' drift that were built on like calculations have missed their tests against measurements.", "cell": {"atoms": "In30 Hf10 Zn20 O85", "side_Å": 12.29, "film's_density_g/cm³": 7.16}, "site": "cell 3, site 84 (In2Hf2), an O that was chosen at random, apart from its cell's others", "charges": [{"charge": "+1", "start": {"vacant_O_site_in_the_perfect_film": {"its_metals_(and_how_many_O_each_has)": "Hf at 2.09 Å (6 O), Hf at 2.23 Å (6 O), In at 2.27 Å (6 O), In at 2.34 Å (6 O)", "Bader_charge_e": -1.38, "electron's_potential_energy_over_the_mean_at_O_eV": -0.13}, "hydrogen_is": "H on metal", "hydrogen": [{"nearest_O_Å": 2.436, "its_metals": "In at 1.85 Å (5 O), Hf at 2.10 Å (5 O)", "Bader_charge_e": -0.54}]}, "search": "48 relaxations at neighbouring places, 36 NEBs and 32 saddles", "ionising": "It can give electrons to the conduction band, as it becomes a hydroxyl. In r²SCAN the lowest such way found has its top 1.42 eV over the start. That is only an upper bound, and has no rate, since the band lies well over its true edge at this k-point.", "hops": [{"hop": "from H on metal to a hydroxyl", "saddles_on_the_way": 7, "H_moves_Å": [2.38], "film's_change": {"furthest_move": "O by 1.99 Å", "move_over_0.5_Å": "17 O, 4 Zn, 4 In and 2 Hf", "bonds_broken": "8 In–O, 1 Hf–O and 5 Zn–O", "bonds_made": "7 In–O, 2 Hf–O and 4 Zn–O"}, "saddle": {"its_unstable_mode_moves_most": "H", "hydrogen": [{"nearest_O_Å": 1.524, "its_metals": "In at 1.82 Å (4 O)", "Bader_charge_e": -0.02}], "atoms_within_3.5_Å_of_the_moving_H_xyz": "H 0.00 0.00 0.00; O -0.10 1.46 0.44; In 1.40 -0.96 -0.65; O -2.46 -0.64 0.51; O 1.38 0.84 -2.21; In -2.15 1.53 0.73; In 1.26 2.46 -0.90; Hf -1.93 -2.05 -0.77; O 2.93 -0.05 0.68; Zn -0.22 0.10 -3.08; Zn 0.73 2.32 2.07; O -1.61 -1.17 -2.56; O -1.80 0.64 2.69; O 2.06 -2.47 0.91; O -0.59 -3.34 -0.12", "imaginary_wavenumber_cm⁻¹": 1033}, "end": {"hydrogen_is": "a hydroxyl", "hydrogen": [{"nearest_O_Å": 0.979, "next_O_Å": 2.7, "between_those_O_Å": 3.14, "nearest_O's_metals": "Zn at 2.11 Å (4 O), In at 2.14 Å (7 O), In at 2.25 Å (6 O)", "Bader_charge_e": 0.53}], "trapped_electrons": {"of_the_highest_filled_level": "In with 4 O has 29% (and gains 1.02 e), Hf with 5 O has 5% (and gains 0.10 e)", "closest_of_those_metals": "In–Hf at 3.32 Å, against 3.85 in the perfect film"}}, "end_over_the_start_eV": {"r²SCAN": 0.13, "HSE06": 0.12, "DD-PBE0": 0.12, "HISS": 0.31, "HSE06, relaxed": 0.14}, "barrier_eV": {"r²SCAN": 1.01, "HSE06": 1.09, "DD-PBE0": 1.09, "HISS": 1.29, "HSE06, relaxed": 1.1}, "barrier's_range_across_methods": {"eV": 0.28, "percent_of_their_mean": 26}, "zero-point_change_eV": -0.08, "rates": {"100 °C": {"prefactor_THz": 190.0, "log10_of_the_rate_per_second": {"r²SCAN": 0.7, "HSE06": -0.4, "DD-PBE0": -0.5, "HISS": -3.2, "HSE06, relaxed": -0.6}, "range_in_decades": 3.8, "H's_rate_over_D's": 2.6}, "250 °C": {"prefactor_THz": 88.0, "log10_of_the_rate_per_second": {"r²SCAN": 4.2, "HSE06": 3.5, "DD-PBE0": 3.4, "HISS": 1.5, "HSE06, relaxed": 3.3}, "range_in_decades": 2.7, "H's_rate_over_D's": 1.9}, "400 °C": {"prefactor_THz": 65.0, "log10_of_the_rate_per_second": {"r²SCAN": 6.3, "HSE06": 5.7, "DD-PBE0": 5.6, "HISS": 4.1, "HSE06, relaxed": 5.6}, "range_in_decades": 2.1, "H's_rate_over_D's": 1.7}}}, {"hop": "H moves among the metals", "saddles_on_the_way": 1, "H_moves_Å": [3.04], "film's_change": {"furthest_move": "O by 0.53 Å", "move_over_0.5_Å": "2 O"}, "saddle": {"its_unstable_mode_moves_most": "H", "hydrogen": [{"nearest_O_Å": 2.275, "its_metals": "Hf at 2.07 Å (5 O)", "Bader_charge_e": -0.51}], "atoms_within_3.5_Å_of_the_moving_H_xyz": "H 0.00 0.00 0.00; Hf -1.13 -0.62 -1.62; O -1.91 1.01 -0.71; O 0.47 -1.87 -1.37; In -2.06 0.11 1.41; O 2.57 -0.48 0.11; In 2.08 1.27 -1.05; Zn 0.46 1.11 2.55; O -0.99 2.07 1.65; O 0.75 2.89 -0.52; O 1.12 -2.90 1.11; In -1.35 3.01 -0.31; Hf 2.32 -2.46 -0.46; O -2.29 -2.11 1.41", "imaginary_wavenumber_cm⁻¹": 636}, "end": {"hydrogen_is": "H on metal", "hydrogen": [{"nearest_O_Å": 2.419, "its_metals": "In at 1.83 Å (5 O), Hf at 2.11 Å (5 O)", "Bader_charge_e": -0.48}]}, "end_over_the_start_eV": {"r²SCAN": 0.87, "HSE06": 0.96, "DD-PBE0": 0.96, "HISS": 1.07, "HSE06, relaxed": 0.96}, "barrier_eV": {"r²SCAN": 1.52, "HSE06": 1.64, "DD-PBE0": 1.64, "HISS": 1.83, "HSE06, relaxed": 1.64}, "barrier's_range_across_methods": {"eV": 0.31, "percent_of_their_mean": 18}, "zero-point_change_eV": -0.07, "rates": {"100 °C": {"prefactor_THz": 60.0, "log10_of_the_rate_per_second": {"r²SCAN": -6.8, "HSE06": -8.4, "DD-PBE0": -8.4, "HISS": -10.9, "HSE06, relaxed": -8.4}, "range_in_decades": 4.1, "H's_rate_over_D's": 2.1}, "250 °C": {"prefactor_THz": 37.0, "log10_of_the_rate_per_second": {"r²SCAN": -1.1, "HSE06": -2.2, "DD-PBE0": -2.3, "HISS": -4.0, "HSE06, relaxed": -2.3}, "range_in_decades": 2.9, "H's_rate_over_D's": 1.7}, "400 °C": {"prefactor_THz": 30.0, "log10_of_the_rate_per_second": {"r²SCAN": 2.1, "HSE06": 1.2, "DD-PBE0": 1.2, "HISS": -0.2, "HSE06, relaxed": 1.2}, "range_in_decades": 2.3, "H's_rate_over_D's": 1.6}}}, {"hop": "H moves among the metals", "saddles_on_the_way": 5, "H_moves_Å": [3.57], "film's_change": {"furthest_move": "O by 1.72 Å", "move_over_0.5_Å": "14 O, 2 In, 2 Zn and 1 Hf", "bonds_broken": "10 In–O, 2 Hf–O and 3 Zn–O", "bonds_made": "8 In–O, 1 Hf–O and 3 Zn–O"}, "saddle": {"its_unstable_mode_moves_most": "H", "hydrogen": [{"nearest_O_Å": 2.192, "its_metals": "In at 1.88 Å (5 O), Hf at 1.93 Å (5 O)", "Bader_charge_e": -0.52}], "atoms_within_3.5_Å_of_the_moving_H_xyz": "H 0.00 0.00 0.00; In 0.43 1.13 1.44; Hf 0.20 -1.92 0.09; O -0.52 1.81 -1.12; O 0.61 -1.21 -1.83; O 0.49 -1.16 1.94; O -1.75 1.27 1.54; Hf -1.05 0.40 -2.42; O -2.17 -0.87 -1.33; In -2.62 -0.55 0.76; O 2.52 1.25 1.01; Zn 2.02 0.08 -2.28; O -1.65 -2.56 0.65", "imaginary_wavenumber_cm⁻¹": 138}, "end": {"hydrogen_is": "H on metal", "hydrogen": [{"nearest_O_Å": 2.267, "its_metals": "In at 1.87 Å (4 O), Hf at 2.08 Å (5 O), Hf at 2.17 Å (6 O)", "Bader_charge_e": -0.55}]}, "end_over_the_start_eV": {"r²SCAN": 1.22, "HSE06": 1.16, "DD-PBE0": 1.17, "HISS": 1.25, "HSE06, relaxed": 1.18}, "barrier_eV": {"r²SCAN": 1.83, "HSE06": 1.79, "DD-PBE0": 1.8, "HISS": 1.94, "HSE06, relaxed": 1.8}, "barrier's_range_across_methods": {"eV": 0.15, "percent_of_their_mean": 8}, "zero-point_change_eV": -0.02, "rates": {"100 °C": {"prefactor_THz": 150.0, "log10_of_the_rate_per_second": {"r²SCAN": -10.6, "HSE06": -10.1, "DD-PBE0": -10.2, "HISS": -12.1, "HSE06, relaxed": -10.2}, "range_in_decades": 2.0, "H's_rate_over_D's": 0.9}, "250 °C": {"prefactor_THz": 170.0, "log10_of_the_rate_per_second": {"r²SCAN": -3.4, "HSE06": -3.0, "DD-PBE0": -3.1, "HISS": -4.5, "HSE06, relaxed": -3.1}, "range_in_decades": 1.4, "H's_rate_over_D's": 1.0}, "400 °C": {"prefactor_THz": 190.0, "log10_of_the_rate_per_second": {"r²SCAN": 0.5, "HSE06": 0.8, "DD-PBE0": 0.8, "HISS": -0.3, "HSE06, relaxed": 0.8}, "range_in_decades": 1.1, "H's_rate_over_D's": 1.0}}}, {"hop": "from H on metal to a hydroxyl", "saddles_on_the_way": 3, "H_moves_Å": [2.74], "film's_change": {"furthest_move": "O by 1.79 Å", "move_over_0.5_Å": "9 O, 2 Hf and 1 In", "bonds_broken": "7 In–O, 2 Hf–O and 1 Zn–O", "bonds_made": "5 In–O and 2 Hf–O"}, "saddle": {"its_unstable_mode_moves_most": "H", "hydrogen": [{"nearest_O_Å": 1.388, "next_O_Å": 2.52, "between_those_O_Å": 2.66, "nearest_O's_metals": "Hf at 2.04 Å (5 O), Zn at 2.12 Å (5 O), In at 2.19 Å (5 O)", "its_metals": "In at 1.85 Å (4 O), Hf at 2.12 Å (5 O)", "Bader_charge_e": -0.07}], "atoms_within_3.5_Å_of_the_moving_H_xyz": "H 0.00 0.00 0.00; O 0.96 -0.79 0.63; In 0.07 1.47 -1.13; Hf -0.23 -2.06 -0.44; O 1.85 1.69 0.22; In 1.36 0.80 2.08; Zn 2.63 -0.15 -0.50; O 1.64 0.33 -2.19; O -2.12 -1.57 -0.93; O -0.80 -2.81 1.30; O -0.18 -0.14 3.21; O 1.25 -2.44 -1.83; O -1.11 3.14 -0.46; Zn -1.47 1.28 2.80", "imaginary_wavenumber_cm⁻¹": 1137}, "end": {"hydrogen_is": "a hydroxyl", "hydrogen": [{"nearest_O_Å": 0.988, "next_O_Å": 2.42, "between_those_O_Å": 2.62, "nearest_O's_metals": "Hf at 2.11 Å (5 O), Zn at 2.23 Å (5 O), In at 2.32 Å (5 O)", "Bader_charge_e": 0.44}], "trapped_electrons": {"of_the_highest_filled_level": "In with 4 O has 25% (and gains 0.93 e)"}}, "end_over_the_start_eV": {"r²SCAN": 1.48, "HSE06": 1.41, "DD-PBE0": 1.43, "HISS": 1.64, "HSE06, relaxed": 1.41}, "barrier_eV": {"r²SCAN": 1.98, "HSE06": 2.04, "DD-PBE0": 2.06, "HISS": 2.29, "HSE06, relaxed": 2.04}, "barrier's_range_across_methods": {"eV": 0.31, "percent_of_their_mean": 15}, "zero-point_change_eV": -0.06, "rates": {"100 °C": {"prefactor_THz": 2100.0, "log10_of_the_rate_per_second": {"r²SCAN": -11.4, "HSE06": -12.2, "DD-PBE0": -12.5, "HISS": -15.6, "HSE06, relaxed": -12.3}, "range_in_decades": 4.2, "H's_rate_over_D's": 2.7}, "250 °C": {"prefactor_THz": 1100.0, "log10_of_the_rate_per_second": {"r²SCAN": -4.0, "HSE06": -4.6, "DD-PBE0": -4.8, "HISS": -7.0, "HSE06, relaxed": -4.7}, "range_in_decades": 3.0, "H's_rate_over_D's": 1.9}, "400 °C": {"prefactor_THz": 830.0, "log10_of_the_rate_per_second": {"r²SCAN": 0.1, "HSE06": -0.3, "DD-PBE0": -0.5, "HISS": -2.2, "HSE06, relaxed": -0.4}, "range_in_decades": 2.3, "H's_rate_over_D's": 1.6}}}]}], "note_on_the_runs": "A run of rough relaxations has up to four, with the time of all and the steps of the longest.", "run_times": ["rough r²SCAN relaxations of a search, in our DFT code, 16 runs (145 atoms): 642 to 3,130 s each on 4 vCPUs (AMD EPYC, Intel Xeon).", "rough r²SCAN bands, with their saddles and descents, in our DFT code, 36 runs (145 atoms): 187 to 4,082 s each on 4 vCPUs (AMD EPYC, Intel Xeon).", "r²SCAN saddle search and single point, in our DFT code, 5 runs (145 atoms): 290 to 758 s each on 8 vCPUs (AMD EPYC, Intel Xeon).", "single points in HSE06, DD-PBE0, HISS, with the search for lower states, in our DFT code, 4 runs (145 atoms): 46 to 65 s each on one H100.", "HSE06 saddle search and single point, in our DFT code, 2 runs (145 atoms): 34 to 36 s each on one H100.", "r²SCAN relaxation and single point, in our DFT code, 4 runs (145 atoms): 243 to 605 s each on 8 vCPUs (AMD EPYC, Intel Xeon).", "HSE06 relaxation and single point, in our DFT code, 2 runs (145 atoms): 26 to 37 s each on one H100.", "the whole cell's rough r²SCAN force constants, by finite differences, in our DFT code, 4 runs (145 atoms): 2,753 to 7,691 s each on 16 vCPUs (AMD EPYC, Intel Xeon).", "the whole cell's rough r²SCAN force constants, by finite differences, in our DFT code (145 atoms): 153 s on one H100.", "single points in HSE06, DD-PBE0, HISS, with the search for lower states, in our DFT code, 3 runs (145 atoms): 816 to 1,545 s each on 16 vCPUs (AMD EPYC, Intel Xeon).", "HSE06 saddle search and single point, in our DFT code, 2 runs (145 atoms): 958 to 1,430 s each on 16 vCPUs (Intel Xeon).", "HSE06 relaxation and single point, in our DFT code, 2 runs (145 atoms): 538 to 539 s each on 16 vCPUs (AMD EPYC, Intel Xeon).", "single points in HSE06, DD-PBE0, HISS, with the search for lower states, in our DFT code (145 atoms): 3,864 s on 32 vCPUs (Intel Xeon)."]}